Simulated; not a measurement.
{"material": "I4/mmm Pt₂Si(100) on P4/nmm SnO(001)", "family": "metals on semiconductors and insulators", "design": {"substrate": "SnO", "film": "Pt2Si", "fit": 1}, "method": "One abrupt interface between two stoichiometric slabs in vacuum, at 0 K, with the film strained to the substrate. Indices are on the axes of each space group's standard setting. Each crystal was relaxed beforehand in r²SCAN+rVV10 in VASP. The learned potential PET-MAD ranked its faces and endings, and with D3 chose the arrangement, and but for magnetic metals and some other magnets set the film's thinning and inner displacements and each slab's far face, which DFT holds as they are. r²SCAN+rVV10 in our DFT code (PAW, 480 eV, dipole correction) relaxed up to 6 Å on each side of the interface, and the same atoms of each slab alone, for up to three pairs of endings. The values are those of the pair with the highest work of separation less the cost of its two cuts, which is the potential's less what the bare slabs gain in DFT. Band edges are those of the unstrained bulk crystals in HSE06, plus any spin–orbit shift from r²SCAN in VASP, lined up by the atoms' potentials in each slab's middle, and followed to the interface along any field there.", "check_against_measurements": {"summary": "The barriers were compared with published measurements on 249 pairs, whatever face was measured and with a pair's two barriers related by its measured gap, and were 0.45 eV off for electrons and 0.53 for holes (root mean square), with the largest misses on wide gaps. Their differences between two substrates under one metal beat predicting none, though for electrons only narrowly without the gaps of over 5 eV, but those between two metals on one substrate didn't: they were 0.44 eV off against 0.38, though 70% of those measured at 0.2 eV or more had the right sign. The works were compared with those of 62 pairs, mostly from liquid drops on ceramics or glass and then raised by 28% (the median by which the solid metals' calculated surface energies exceed their liquids' measured surface tensions), and were 0.76 J/m² too high on average, most of all on nitrides, SiC and diamond, and their differences were worse than predicting none (1.04 against 0.54 J/m²). The dipole is unchecked. Where two metals' barriers were calculated to differ by 0.65 eV or more, the measured difference was typically a third of that, so a ranking of metals is the calculation's, and may not hold in real contacts. The 25 electron barriers that were calculated at 0.6 eV or less, with 1.5 eV or more for holes, were 0.5 eV too low on average. About a fifth of the library was added after this comparison: most of its magnets, ordered alloys and semimetals, every crystal of over 24 atoms, and those with Pr, Nd or a noble gas. Eleven electron barriers with those metals, seven of them Cr's, were then 0.77 eV off, or 0.43 without Cr on BN, which was 2.2 eV too low. Three more were stopped unfinished.", "properties": {"electron barrier": {"bar": "missed, with an error in a change of substrate of 0.63 eV, against a bar of 0.40 and 1.31 for predicting no change", "least_change_taken_as_resolved": "0.65 eV"}, "hole barrier": {"bar": "missed, with an error in a change of substrate of 0.80 eV, against a bar of 0.40 and 1.71 for predicting no change", "least_change_taken_as_resolved": "0.8 eV"}}, "failed": {"a barrier's change between two metals on one substrate": "an error of 0.44 eV, against a bar of 0.40 and 0.38 for predicting no change", "work of separation": "an error in a change of 1.04 J/m², against a bar of 0.45 and 0.54 for predicting no change"}}, "known_limit": "Against measurements of liquid metals on crystals with a gap, this method's works of separation did worse than predicting no change. They are those of ideal, clean faces, and can be many times the measured ones, above all on diamond, SiC and nitrides.", "warnings": ["Nothing tests how far the two crystals would react in time, or whether this interface could be grown. Other faces, endings or oxygen contents can give very different values."], "caution": "Some of these results are doubtful; see the notes after them.", "substrate": {"formula": "SnO", "space_group": "P4/nmm", "lattice_lengths_A": [3.797, 3.797, 4.771], "face": "(001)", "cells_in_the_ending": 1, "outer_planes_before_relaxing": "Sn, O₂ at 1.2 Å, Sn at 2.3 Å", "on_the_relaxed_bare_face": "each element's outermost atom lies at a depth of 0.0 Å for Sn and 1.2 Å for O", "hse06_gap_eV": 0.24, "r2scan_rvv10_gap_without_spin_orbit_coupling_eV": -0.01, "spin_orbit_coupling_included": true, "bare_ionisation_energy_eV": 4.37, "bare_electron_affinity_eV": 4.13}, "film": {"formula": "Pt2Si", "space_group": "I4/mmm", "lattice_lengths_A": [3.938, 3.938, 5.954], "face": "(100)", "cells_in_the_ending": 1, "outer_planes_before_relaxing": "Pt₂Si, Pt₂Si at 2.0 Å", "on_the_relaxed_bare_face": "each element's outermost atom lies at a depth of 0.0 Å for Si and 0.1 Å for Pt", "note": "The lattice lengths are the unstrained crystal's, and the bare levels the strained film's.", "bare_work_function_eV": 5.39}, "fit": "2 cells of Pt₂Si(100) on 3 of SnO(001), with [010] along [100], in 43.3 Å² and 96 atoms; the film is strained by −3.6% and −4.3% in the plane and +5.1% along its normal", "values": {"electron_barrier_eV": -0.38, "hole_barrier_eV": 0.62, "work_of_separation_J_per_m2": 1.44, "shortest_distance_across_A": 2.56, "interface_dipole_eV": 1.64}, "standard_errors": {"electron_barrier_eV": 0.38, "hole_barrier_eV": 0.38, "interface_dipole_eV": 0.38}, "definitions": {"electron_barrier_eV": "The substrate's conduction edge less the Fermi level.", "hole_barrier_eV": "The Fermi level less the substrate's valence edge.", "work_of_separation_J_per_m2": "The energy to part the interface into two relaxed slabs, with the film still strained.", "shortest_distance_across_A": "The shortest distance between an atom of the substrate and one of the film.", "interface_dipole_eV": "How far joining raises the film's levels against the substrate's, from where a common vacuum level puts them.", "standard_errors": "Rough allowances for tied endings, a field in a slab, charge in r²SCAN's bands or a semimetal's gap on the k-mesh. They aren't statistical, and leave out the method's own error."}, "search": ["the learned potential PET-MAD, with D3's dispersion, relaxed 32 placings, and has a work of separation of 1.69 J/m² for this one", "SnO ends, before relaxing and in one cell of its face, in Sn, O₂ at 1.2 Å, Sn at 2.3 Å", "Pt₂Si ends, before relaxing and in one cell of its face, in Pt₂Si, Pt₂Si at 2.0 Å"], "other_endings": [], "bonding": "shortest distance across 2.56 Å (Pt–Sn, the film's atom first); contacts within 1.17 times their covalent radii and 0.7 Å of both atoms' shortest: Pt–Sn 9.2 per nm² at 2.56–2.66 Å", "structure": {"cell_A": [[3.797, 0.0, 0.0], [0.0, 11.392, 0.0], [0.0, 0.0, 48.0]], "symbols": "Sn O O Sn Sn O O Sn Sn O O Sn Sn O O Sn Sn O O Sn Sn O O Sn Sn O O Sn Sn O O Sn Sn O O Sn Sn O O Sn Sn O O Sn Sn O O Sn Sn O O Sn Sn O O Sn Sn O O Sn Pt Pt Si Pt Pt Si Pt Pt Si Pt Pt Si Pt Pt Si Pt Pt Si Pt Pt Si Pt Pt Si Pt Pt Si Pt Pt Si Pt Pt Si Pt Pt Si", "substrate_atoms": 60, "positions_from_the_learned_potential_A": [[3.79, 1.9, 6.76], [3.79, 0.0, 7.93], [1.89, 1.9, 7.93], [1.89, 0.0, 9.08], [0.0, 1.9, 11.67], [0.0, 0.0, 12.82], [1.9, 1.9, 12.82], [1.9, 0.0, 13.97], [0.0, 1.9, 16.44], [0.0, 0.0, 17.59], [1.9, 1.9, 17.59], [1.9, 0.0, 18.74], [0.0, 1.9, 21.21], [0.0, 0.0, 22.36], [1.9, 1.9, 22.36], [1.9, 0.0, 23.51], [0.01, 1.89, 25.86], [0.01, 0.03, 27.16], [1.9, 1.89, 26.99], [1.91, 0.09, 28.19], [3.79, 5.7, 6.76], [3.79, 3.8, 7.93], [1.89, 5.7, 7.93], [1.89, 3.8, 9.08], [0.0, 5.7, 11.67], [0.0, 3.8, 12.82], [1.9, 5.7, 12.82], [1.9, 3.8, 13.97], [0.0, 5.7, 16.44], [0.0, 3.8, 17.59], [1.9, 5.7, 17.59], [1.9, 3.8, 18.74], [0.0, 5.7, 21.21], [0.0, 3.8, 22.36], [1.9, 5.7, 22.36], [1.9, 3.8, 23.51], [0.01, 5.77, 26.16], [0.0, 3.76, 27.15], [1.9, 5.67, 27.32], [1.91, 3.69, 28.19], [3.79, 9.5, 6.76], [3.79, 7.6, 7.93], [1.89, 9.5, 7.93], [1.89, 7.6, 9.08], [0.0, 9.49, 11.67], [0.0, 7.59, 12.82], [1.9, 9.49, 12.82], [1.9, 7.59, 13.97], [0.0, 9.49, 16.44], [0.0, 7.59, 17.59], [1.9, 9.49, 17.59], [1.9, 7.59, 18.74], [0.0, 9.49, 21.21], [0.0, 7.59, 22.36], [1.9, 9.49, 22.36], [1.9, 7.59, 23.51], [0.01, 9.41, 26.16], [0.01, 7.59, 27.5], [1.9, 9.51, 27.32], [1.91, 7.59, 28.57], [0.01, 9.0, 41.17], [0.01, 6.17, 41.17], [1.91, 7.59, 41.24], [1.91, 6.19, 39.09], [1.91, 8.99, 39.08], [0.02, 10.44, 39.21], [0.02, 9.05, 37.04], [0.02, 6.13, 37.04], [1.92, 7.59, 37.06], [1.92, 6.19, 35.01], [1.92, 8.99, 35.01], [0.02, 10.46, 34.99], [0.02, 9.03, 32.98], [0.02, 6.15, 32.98], [1.91, 7.59, 32.88], [1.91, 6.2, 30.82], [1.91, 8.98, 30.82], [0.01, 10.38, 30.97], [0.01, 3.3, 41.17], [0.01, 0.47, 41.17], [1.91, 1.89, 41.24], [1.91, 0.49, 39.09], [1.91, 3.29, 39.08], [0.02, 4.74, 39.21], [0.02, 3.35, 37.04], [0.02, 0.44, 37.04], [1.92, 1.89, 37.06], [1.92, 0.52, 34.97], [1.92, 3.27, 34.97], [0.02, 4.72, 34.99], [0.02, 3.33, 32.9], [0.02, 0.45, 32.9], [1.91, 1.89, 32.72], [1.91, 0.44, 30.7], [1.91, 3.34, 30.7], [0.02, 4.8, 30.97]], "relaxed_positions_A": [[3.79, 1.9, 6.76], [3.79, 0.0, 7.93], [1.89, 1.9, 7.93], [1.89, 0.0, 9.08], [0.0, 1.9, 11.67], [0.0, 0.0, 12.82], [1.9, 1.9, 12.82], [1.9, 0.0, 13.97], [0.0, 1.9, 16.44], [0.0, 0.0, 17.59], [1.9, 1.9, 17.59], [1.9, 0.0, 18.74], [0.0, 1.9, 21.21], [0.0, 0.0, 22.36], [1.9, 1.9, 22.36], [1.9, 0.0, 23.51], [0.01, 1.9, 25.82], [0.01, 0.04, 27.1], [1.9, 1.9, 26.93], [1.91, 0.11, 28.18], [3.79, 5.7, 6.76], [3.79, 3.8, 7.93], [1.89, 5.7, 7.93], [1.89, 3.8, 9.08], [0.0, 5.7, 11.67], [0.0, 3.8, 12.82], [1.9, 5.7, 12.82], [1.9, 3.8, 13.97], [0.0, 5.7, 16.44], [0.0, 3.8, 17.59], [1.9, 5.7, 17.59], [1.9, 3.8, 18.74], [0.0, 5.7, 21.21], [0.0, 3.8, 22.36], [1.9, 5.7, 22.36], [1.9, 3.8, 23.51], [0.01, 5.77, 26.13], [0.01, 3.75, 27.1], [1.9, 5.66, 27.27], [1.9, 3.68, 28.18], [3.79, 9.5, 6.76], [3.79, 7.6, 7.93], [1.89, 9.5, 7.93], [1.89, 7.6, 9.08], [0.0, 9.49, 11.67], [0.0, 7.59, 12.82], [1.9, 9.49, 12.82], [1.9, 7.59, 13.97], [0.0, 9.49, 16.44], [0.0, 7.59, 17.59], [1.9, 9.49, 17.59], [1.9, 7.59, 18.74], [0.0, 9.49, 21.21], [0.0, 7.59, 22.36], [1.9, 9.49, 22.36], [1.9, 7.59, 23.51], [0.01, 9.42, 26.13], [0.01, 7.59, 27.45], [1.91, 9.53, 27.27], [1.91, 7.59, 28.58], [0.01, 9.0, 41.16], [0.01, 6.17, 41.17], [1.91, 7.59, 41.23], [1.91, 6.19, 39.08], [1.91, 8.99, 39.08], [0.01, 10.44, 39.21], [0.01, 9.05, 37.04], [0.01, 6.13, 37.04], [1.91, 7.59, 37.06], [1.91, 6.19, 34.99], [1.91, 8.99, 34.99], [0.01, 10.45, 34.98], [0.01, 9.02, 32.96], [0.01, 6.16, 32.96], [1.91, 7.59, 32.89], [1.91, 6.18, 30.83], [1.91, 9.0, 30.83], [0.01, 10.39, 30.95], [0.01, 3.31, 41.16], [0.01, 0.48, 41.17], [1.91, 1.89, 41.23], [1.91, 0.49, 39.08], [1.91, 3.3, 39.08], [0.01, 4.74, 39.21], [0.01, 3.35, 37.04], [0.01, 0.44, 37.04], [1.91, 1.89, 37.06], [1.91, 0.51, 34.94], [1.91, 3.28, 34.94], [0.01, 4.73, 34.98], [0.01, 3.33, 32.88], [0.01, 0.46, 32.88], [1.91, 1.89, 32.76], [1.91, 0.45, 30.72], [1.91, 3.34, 30.72], [0.01, 4.79, 30.95]], "largest_force_eV_per_A": 0.023}, "notes_on_the_results": {"warnings": ["r²SCAN all but closes SnO's gap, so its edges are less sure.", "The Fermi level has reached r²SCAN's own conduction band, whose carriers hold it back, so the barriers are less sure. The edges are read just behind the relaxed atoms.", "A negative barrier's size isn't reliable, since the edges were corrected after the charge had settled, and the k-mesh misses the band's extremum. It means that there is little or no barrier, and that the other is about the gap."]}, "run_times": ["structure search with the learned potential PET-MAD and D3 (96 atoms): 159 s on 16 vCPUs (AMD EPYC).", "r²SCAN+rVV10 potentials and edges of a bulk crystal in our DFT code (4 atoms): 7 s on 16 vCPUs (Intel Xeon).", "HSE06 band edges of a bulk crystal in our DFT code (4 atoms): 8 s on 16 vCPUs (AMD EPYC).", "r²SCAN+rVV10 relaxation of a slab in our DFT code, 3 runs (36 to 96 atoms): 43 to 174 s each on 16 vCPUs (AMD EPYC).", "r²SCAN+rVV10 single point of a slab in our DFT code, 3 runs (36 to 96 atoms): 46 to 264 s each on 16 vCPUs (AMD EPYC)."]}